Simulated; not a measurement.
{"formula": "MoO3", "space_group": "P-1", "property": "Bader charges", "method": {"name": "r²SCAN, with Bader's analysis of the density", "program": "our DFT code", "known_error": "In our tests on over 100 crystals, our DFT code's and VASP's mean charges of an element differed by 0.01 e in the median, and by about 0.3 e at most, in perchlorates, where our DFT code's match a calculation with all the electrons."}, "notes": ["Sites are numbered by element in the order of the structure's list, and are given only where an element's atoms differ by 0.05 e or more.", "A Bader charge is not an oxidation state: in a salt it's usually smaller, and in an alloy it also counts how the atoms share the space.", "Our own script averages the atoms' charges, and gives any maximum of the density on a bond between two like atoms of a non-metal or metalloid to those atoms.", "The remaining notes are on the crystal's structure and ground state.", "The gap in r²SCAN is typically 20 to 30% too narrow, by our tests."], "structure": {"cell": {"a": 7.243, "b": 7.555, "c": 7.821, "alpha": 88.72, "beta": 88.91, "gamma": 88.82}, "sites": [["Mo", "2i", 0.2589, 0.0384, 0.288], ["Mo", "2i", 0.2493, 0.5331, 0.7085], ["Mo", "2i", 0.2508, 0.5419, 0.2129], ["Mo", "2i", 0.241, 0.0296, 0.7925], ["O", "2i", 0.0009, 0.9649, 0.7881], ["O", "2i", 0.0023, 0.4635, 0.2842], ["O", "2i", 0.2072, 0.0506, 0.5031], ["O", "2i", 0.2109, 0.5518, 0.9967], ["O", "2i", 0.2141, 0.2599, 0.7871], ["O", "2i", 0.2102, 0.7604, 0.2763], ["O", "2i", 0.2872, 0.2598, 0.224], ["O", "2i", 0.2891, 0.7605, 0.7133], ["O", "2i", 0.2889, 0.4838, 0.4968], ["O", "2i", 0.2917, 0.9825, 0.0032], ["O", "2i", 0.4975, 0.4634, 0.7884], ["O", "2i", 0.4993, 0.9641, 0.2924]], "relaxed_in": "r²SCAN", "starting_structure": "a guess, made by putting other elements into another crystal's structure, and relaxing or resizing it with learned potentials"}, "values": {"mean_charges_e": {"Mo": 2.87, "O": -0.96}, "charges_of_unlike_sites_e": {"O1": -1.01, "O2": -1.01, "O3": -0.91, "O4": -0.91, "O5": -0.95, "O6": -0.96, "O7": -0.95, "O8": -0.95, "O9": -0.91, "O10": -0.91, "O11": -1.01, "O12": -1.01}, "mean_basin_volumes_Å3": {"Mo": 9.0, "O": 14.6}}, "ground_state": {"method": "r²SCAN", "program": "our DFT code", "energy_above_hull_meV_per_atom": 0, "magnetic_order": "none"}, "run_times": {"this_property": ["Our DFT code, r²SCAN single point with Bader charges (32 atoms, 96 k-points): 29 s on 16 vCPUs (AMD EPYC)."]}}